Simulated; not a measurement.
{"formula": "Sc2Pd6Al", "space_group": "R-3m", "property": "Bader charges", "method": {"name": "r²SCAN, with Bader's analysis of the density", "program": "our DFT code", "known_error": "In our tests on over 100 crystals, our DFT code's and VASP's mean charges of an element differed by 0.01 e in the median, and by about 0.3 e at most, in perchlorates, where our DFT code's match a calculation with all the electrons."}, "notes": ["A Bader charge is not an oxidation state: in a salt it's usually smaller, and in an alloy it also counts how the atoms share the space.", "Our own script averages the atoms' charges, and gives any maximum of the density on a bond between two like atoms of a non-metal or metalloid to those atoms.", "Electrons between the atoms, as in an electride, count as an atom's unless the density has a maximum there."], "structure": {"cell": {"a": 5.513, "c": 17.13}, "sites": [["Sc", "6c", 0, 0, 0.2791], ["Pd", "18h", 0.1632, 0.8368, 0.5654], ["Al", "3a", 0, 0, 0]], "relaxed_in": "r²SCAN", "starting_structure": "a guess, made by putting other elements into a known structure and scaling its cell"}, "values": {"mean_charges_e": {"Sc": 1.71, "Pd": -0.91, "Al": 2.02}, "mean_basin_volumes_Å3": {"Sc": 11.4, "Pd": 20.4, "Al": 5.4}}, "ground_state": {"method": "r²SCAN", "program": "our DFT code", "energy_above_hull_meV_per_atom": 142, "magnetic_order": "none"}, "run_times": {"this_property": ["Our DFT code, r²SCAN single point with Bader charges (9 atoms, 675 k-points): 25 s on 4 vCPUs (AMD EPYC)."]}}